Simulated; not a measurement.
{"material": "Pnma SrRuO₃(010) on Pnnm FeP₂(101)", "family": "metals on semiconductors and insulators", "design": {"substrate": "FeP2", "film": "SrRuO3", "fit": 1}, "method": "One abrupt interface between two stoichiometric slabs in vacuum, at 0 K, with the film strained to the substrate. Indices are on the axes of each space group's standard setting. Each crystal was relaxed beforehand in r²SCAN+rVV10 in VASP. The learned potential PET-MAD ranked its faces and endings, and with D3 chose the arrangement, and but for magnetic metals and some other magnets set the film's thinning and inner displacements and each slab's far face, which DFT holds as they are. r²SCAN+rVV10 in our DFT code (PAW, 480 eV, dipole correction) relaxed up to 6 Å on each side of the interface, and the same atoms of each slab alone, for up to three pairs of endings. The values are those of the pair with the highest work of separation less the cost of its two cuts, which is the potential's less what the bare slabs gain in DFT. Band edges are those of the unstrained bulk crystals in HSE06, plus any spin–orbit shift from r²SCAN in VASP, lined up by the atoms' potentials in each slab's middle, and followed to the interface along any field there.", "check_against_measurements": {"summary": "The barriers were compared with published measurements on 249 pairs, whatever face was measured and with a pair's two barriers related by its measured gap, and were 0.45 eV off for electrons and 0.53 for holes (root mean square), with the largest misses on wide gaps. Their differences between two substrates under one metal beat predicting none, though for electrons only narrowly without the gaps of over 5 eV, but those between two metals on one substrate didn't: they were 0.44 eV off against 0.38, though 70% of those measured at 0.2 eV or more had the right sign. The works were compared with those of 62 pairs, mostly from liquid drops on ceramics or glass and then raised by 28% (the median by which the solid metals' calculated surface energies exceed their liquids' measured surface tensions), and were 0.76 J/m² too high on average, most of all on nitrides, SiC and diamond, and their differences were worse than predicting none (1.04 against 0.54 J/m²). The dipole is unchecked. Where two metals' barriers were calculated to differ by 0.65 eV or more, the measured difference was typically a third of that, so a ranking of metals is the calculation's, and may not hold in real contacts. The 25 electron barriers that were calculated at 0.6 eV or less, with 1.5 eV or more for holes, were 0.5 eV too low on average. About a fifth of the library was added after this comparison: most of its magnets, ordered alloys and semimetals, every crystal of over 24 atoms, and those with Pr, Nd or a noble gas. Eleven electron barriers with those metals, seven of them Cr's, were then 0.77 eV off, or 0.43 without Cr on BN, which was 2.2 eV too low. Three more were stopped unfinished.", "properties": {"electron barrier": {"bar": "missed, with an error in a change of substrate of 0.63 eV, against a bar of 0.40 and 1.31 for predicting no change", "least_change_taken_as_resolved": "0.65 eV"}, "hole barrier": {"bar": "missed, with an error in a change of substrate of 0.80 eV, against a bar of 0.40 and 1.71 for predicting no change", "least_change_taken_as_resolved": "0.8 eV"}}, "failed": {"a barrier's change between two metals on one substrate": "an error of 0.44 eV, against a bar of 0.40 and 0.38 for predicting no change", "work of separation": "an error in a change of 1.04 J/m², against a bar of 0.45 and 0.54 for predicting no change"}}, "known_limit": "Against measurements of liquid metals on crystals with a gap, this method's works of separation did worse than predicting no change. They are those of ideal, clean faces, and can be many times the measured ones, above all on diamond, SiC and nitrides.", "warnings": ["Nothing tests how far the two crystals would react in time, or whether this interface could be grown. Other faces, endings or oxygen contents can give very different values."], "caution": "Some of these results are doubtful; see the notes after them.", "substrate": {"formula": "FeP2", "space_group": "Pnnm", "lattice_lengths_A": [4.918, 5.621, 2.711], "face": "(101)", "cells_in_the_ending": 1, "outer_planes_before_relaxing": "P₂, Fe₂ at 0.4 Å, P₂ at 0.8 Å, P₂ at 2.4 Å", "on_the_relaxed_bare_face": "each element's outermost atom lies at a depth of 0.0 Å for P and 0.3 Å for Fe", "hse06_gap_eV": 1.61, "r2scan_rvv10_gap_without_spin_orbit_coupling_eV": 0.68, "spin_orbit_coupling_included": false, "bare_ionisation_energy_eV": 5.76, "bare_electron_affinity_eV": 4.15}, "film": {"formula": "SrRuO3", "space_group": "Pnma", "lattice_lengths_A": [5.531, 7.848, 5.568], "face": "(010)", "cells_in_the_ending": 1, "outer_planes_before_relaxing": "Ru₂O₂, O₂ at 0.5 Å, Sr₂O₂ at 2.2 Å", "on_the_relaxed_bare_face": "each element's outermost atom lies at a depth of 0.0 Å for O, 0.3 Å for Ru and 2.0 Å for Sr", "note": "The lattice lengths are the unstrained crystal's, and the bare levels the strained film's.", "bare_work_function_eV": 4.86}, "fit": "1 cell of SrRuO₃(010) on 1 of FeP₂(101), with [001] along [10-1], in 31.6 Å² and 90 atoms; the film is strained by +1.5% and +0.9% in the plane and −1.4% along its normal", "values": {"electron_barrier_eV": 0.53, "hole_barrier_eV": 1.08, "work_of_separation_J_per_m2": 2.86, "shortest_distance_across_A": 1.68, "interface_dipole_eV": 0.18}, "standard_errors": {}, "definitions": {"electron_barrier_eV": "The substrate's conduction edge less the Fermi level.", "hole_barrier_eV": "The Fermi level less the substrate's valence edge.", "work_of_separation_J_per_m2": "The energy to part the interface into two relaxed slabs, with the film still strained.", "shortest_distance_across_A": "The shortest distance between an atom of the substrate and one of the film.", "interface_dipole_eV": "How far joining raises the film's levels against the substrate's, from where a common vacuum level puts them."}, "search": ["the learned potential PET-MAD, with D3's dispersion, relaxed 48 placings of 2 pairs of endings, and has a work of separation of 2.90 J/m² for this one", "FeP₂ ends, before relaxing and in one cell of its face, in P₂, Fe₂ at 0.4 Å, P₂ at 0.8 Å, P₂ at 2.4 Å", "SrRuO₃ ends, before relaxing and in one cell of its face, in Ru₂O₂, O₂ at 0.5 Å, Sr₂O₂ at 2.2 Å", "in the search, ferromagnetic SrRuO₃ kept its bulk's structure throughout"], "other_endings": [], "bonding": "shortest distance across 1.68 Å (O–P, the film's atom first); contacts within 1.17 times their covalent radii and 0.7 Å of both atoms' shortest: O–P 6.3 per nm² at 1.68–1.70 Å, O–Fe 6.3 per nm² at 1.98–2.02 Å, Ru–P 6.3 per nm² at 2.31–2.54 Å, Ru–Fe 6.3 per nm² at 2.60–2.61 Å", "structure": {"cell_A": [[5.616, 0.0, 0.0], [0.0, 5.621, 0.0], [0.0, 0.0, 48.0]], "symbols": "P P Fe Fe P P P P Fe Fe P P P P Fe Fe P P P P Fe Fe P P P P Fe Fe P P P P Fe Fe P P P P Fe Fe P P P P Fe Fe P P P P Fe Fe P P P P Fe Fe P P Sr Sr O O O O Ru Ru O O Sr Sr O O O O Ru Ru O O Sr Sr O O O O Ru Ru O O", "substrate_atoms": 60, "positions_from_the_learned_potential_A": [[5.4, 3.59, 7.37], [2.59, 4.85, 7.36], [0.58, 5.57, 7.71], [3.39, 2.87, 7.71], [1.34, 2.06, 7.85], [4.14, 0.76, 7.85], [4.11, 3.54, 9.61], [1.31, 4.9, 9.6], [4.84, 0.01, 10.01], [2.03, 2.8, 10.01], [5.6, 2.06, 10.39], [2.79, 0.75, 10.39], [2.81, 3.55, 11.95], [5.62, 4.89, 11.95], [3.54, 0.0, 12.36], [0.74, 2.81, 12.36], [4.28, 2.08, 12.76], [1.47, 0.73, 12.76], [1.5, 3.55, 14.32], [4.31, 4.89, 14.32], [2.24, 0.0, 14.73], [5.04, 2.81, 14.73], [2.97, 2.08, 15.14], [0.16, 0.73, 15.14], [0.19, 3.55, 16.7], [3.0, 4.89, 16.7], [0.93, 0.0, 17.1], [3.73, 2.81, 17.1], [1.66, 2.08, 17.51], [4.47, 0.73, 17.51], [4.5, 3.55, 19.07], [1.69, 4.89, 19.07], [5.23, 0.0, 19.48], [2.43, 2.81, 19.48], [0.35, 2.08, 19.88], [3.16, 0.73, 19.88], [3.19, 3.55, 21.45], [0.38, 4.89, 21.45], [3.93, 0.0, 21.85], [1.12, 2.81, 21.85], [4.66, 2.08, 22.26], [1.85, 0.73, 22.26], [1.88, 3.55, 23.82], [4.69, 4.89, 23.82], [2.62, 0.0, 24.23], [5.42, 2.81, 24.23], [3.36, 2.08, 24.62], [0.55, 0.73, 24.6], [0.61, 3.54, 26.16], [3.43, 4.89, 26.16], [1.32, 5.61, 26.57], [4.16, 2.82, 26.61], [2.08, 2.08, 26.95], [4.91, 0.74, 27.01], [4.89, 3.59, 28.54], [2.04, 4.78, 28.45], [0.03, 0.02, 29.01], [2.82, 2.8, 28.93], [0.74, 2.15, 29.45], [3.48, 0.62, 29.16], [4.72, 4.03, 40.64], [1.88, 1.22, 40.64], [4.4, 1.36, 40.64], [2.21, 4.17, 40.64], [0.66, 2.58, 38.92], [0.33, 5.39, 38.92], [1.9, 4.15, 38.7], [4.71, 1.34, 38.7], [3.14, 0.1, 38.48], [3.47, 2.91, 38.48], [4.69, 4.28, 36.77], [1.92, 1.47, 36.77], [5.02, 1.32, 36.77], [1.59, 4.13, 36.77], [3.47, 2.91, 35.05], [3.14, 0.1, 35.05], [4.71, 1.34, 34.83], [1.9, 4.15, 34.83], [0.33, 5.39, 34.61], [0.66, 2.58, 34.61], [4.72, 4.03, 32.89], [1.88, 1.22, 32.89], [4.4, 1.36, 32.89], [2.21, 4.17, 32.89], [0.66, 2.58, 31.18], [0.33, 5.39, 31.18], [1.9, 4.15, 30.96], [4.71, 1.34, 30.96], [3.14, 0.1, 30.74], [3.47, 2.91, 30.74]], "relaxed_positions_A": [[5.4, 3.59, 7.37], [2.59, 4.85, 7.36], [0.58, 5.57, 7.71], [3.39, 2.87, 7.71], [1.34, 2.06, 7.85], [4.14, 0.76, 7.85], [4.11, 3.54, 9.61], [1.31, 4.9, 9.6], [4.84, 0.01, 10.01], [2.03, 2.8, 10.01], [5.6, 2.06, 10.39], [2.79, 0.75, 10.39], [2.81, 3.55, 11.95], [5.62, 4.89, 11.95], [3.54, 0.0, 12.36], [0.74, 2.81, 12.36], [4.28, 2.08, 12.76], [1.47, 0.73, 12.76], [1.5, 3.55, 14.32], [4.31, 4.89, 14.32], [2.24, 0.0, 14.73], [5.04, 2.81, 14.73], [2.97, 2.08, 15.14], [0.16, 0.73, 15.14], [0.19, 3.55, 16.7], [3.0, 4.89, 16.7], [0.93, 0.0, 17.1], [3.73, 2.81, 17.1], [1.66, 2.08, 17.51], [4.47, 0.73, 17.51], [4.5, 3.55, 19.07], [1.69, 4.89, 19.07], [5.23, 0.0, 19.48], [2.43, 2.81, 19.48], [0.35, 2.08, 19.88], [3.16, 0.73, 19.88], [3.19, 3.55, 21.45], [0.38, 4.89, 21.45], [3.93, 0.0, 21.85], [1.12, 2.81, 21.85], [4.66, 2.08, 22.26], [1.85, 0.73, 22.26], [1.88, 3.55, 23.82], [4.69, 4.89, 23.82], [2.62, 0.0, 24.23], [5.42, 2.81, 24.23], [3.37, 2.07, 24.63], [0.55, 0.74, 24.62], [0.59, 3.54, 26.17], [3.41, 4.89, 26.18], [1.32, 5.61, 26.58], [4.15, 2.81, 26.6], [2.08, 2.07, 26.96], [4.88, 0.73, 27.02], [4.89, 3.55, 28.56], [2.07, 4.81, 28.5], [0.01, -0.02, 29.02], [2.85, 2.79, 28.91], [0.78, 2.06, 29.4], [3.44, 0.68, 29.3], [4.69, 4.08, 40.75], [1.84, 1.27, 40.75], [4.36, 1.41, 40.75], [2.17, 4.22, 40.75], [0.62, 2.63, 39.04], [0.29, 5.44, 39.04], [1.86, 4.2, 38.81], [4.67, 1.39, 38.81], [3.1, 0.15, 38.59], [3.43, 2.96, 38.59], [4.65, 4.33, 36.88], [1.88, 1.52, 36.88], [4.98, 1.37, 36.88], [1.55, 4.18, 36.88], [3.4, 2.95, 35.19], [3.11, 0.13, 35.16], [4.66, 1.4, 34.95], [1.84, 4.2, 34.94], [0.3, 5.47, 34.66], [0.6, 2.66, 34.69], [4.65, 4.06, 32.99], [1.88, 1.25, 33.07], [4.31, 1.56, 33.04], [2.15, 4.28, 32.96], [0.84, 2.38, 31.05], [0.18, 5.18, 30.98], [1.93, 4.13, 30.94], [4.74, 1.24, 31.13], [2.97, 0.23, 30.87], [3.46, 2.96, 30.79]], "largest_force_eV_per_A": 0.072}, "notes_on_the_results": {"warnings": ["The slab of FeP₂ carries a field, by which its levels are put 0.31 eV lower at the interface than in its middle. The values are less sure for that.", "Alone, the slab of FeP₂ has states deep in its gap, as a face that isn't fully reconstructed does. Its bare levels, the dipole and the work may therefore be far from a real surface's, and so may the line-up where the crystals hardly bond."]}, "run_times": ["structure search with the learned potential PET-MAD and D3 (90 atoms): 211 s on 16 vCPUs (AMD EPYC).", "r²SCAN+rVV10 potentials and edges of a bulk crystal in our DFT code (6 atoms): 7 s on 16 vCPUs (AMD EPYC).", "HSE06 band edges of a bulk crystal in our DFT code (6 atoms): 6 s on 16 vCPUs (AMD EPYC).", "r²SCAN+rVV10 relaxation of a slab in our DFT code, 3 runs (30 to 90 atoms): 106 to 2,260 s each on 16 vCPUs (AMD EPYC, Intel Xeon).", "r²SCAN+rVV10 single point of a slab in our DFT code, 3 runs (30 to 90 atoms): 48 to 1,687 s each on 16 vCPUs (AMD EPYC)."]}